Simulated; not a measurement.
{"material": "Fm-3m MgO(100) on P-4m2 InGaAs₂(001) [zincblende (100)]", "family": "junctions of semiconductors and insulators", "design": {"substrate": "InGaAs2", "film": "MgO", "fit": 1}, "method": "One abrupt interface between two stoichiometric slabs in vacuum, at 0 K, with the film strained to the substrate. Indices are on the axes of each space group's standard setting. Each crystal was relaxed beforehand in r²SCAN+rVV10 in VASP. The learned potential PET-MAD ranked its faces and endings, and with D3 chose the arrangement, and but for magnetic metals and some other magnets set the film's thinning and inner displacements and each slab's far face, which DFT holds as they are. r²SCAN+rVV10 in our DFT code (PAW, 480 eV, dipole correction) relaxed up to 6 Å on each side of the interface, and the same atoms of each slab alone, for up to three pairs of endings. The values are those of the pair with the highest work of separation less the cost of its two cuts, which is the potential's less what the bare slabs gain in DFT. Band edges are those of the unstrained bulk crystals in HSE06, plus any spin–orbit shift from r²SCAN in VASP, lined up by the atoms' potentials in each slab's middle, and followed to the interface along any field there.", "check_against_measurements": {"summary": "The valence offsets were compared with published measurements on 103 pairs, whatever face was measured, and the conduction offsets on 40, many of them derived from measured gaps. They were 0.91 and 0.93 eV off (root mean square). Half of the valence offsets were within 0.38 eV, but 19 missed by over 1 eV, and the worst by 3.9 eV. Sorted afterwards, those with a face that is said to be made neutral by a partly filled plane, or with a warning of a field, did no better than predicting no change, and those with a gap of over 6 eV were about 1.2 eV off. The work and the dipole are unchecked. About a fifth of the library was added after this comparison: most of its magnets, ordered alloys and semimetals, every crystal of over 24 atoms, and those with Pr, Nd or a noble gas.", "properties": {"valence offset": {"bar": "missed, with a mean error in a change of 0.92 eV, against a bar of 0.35 and 1.76 for predicting no change", "least_change_taken_as_resolved": "0.95 eV"}, "conduction offset": {"bar": "missed, with a mean error in a change of 0.70 eV, against a bar of 0.35 and 1.42 for predicting no change", "least_change_taken_as_resolved": "0.95 eV"}}}, "warnings": ["Under this face, InGaAs₂'s ordered cell has planes with unlike shares of In and Ga, where a random alloy's are alike. So its bare levels and the values belong to this ordering and ending, and needn't be the alloy's.", "InGaAs₂ is a small ordered cell, which stands for a crystal whose mixed atoms are usually disordered. Its gap and band edges may differ from a random one's by a few tenths of an eV.", "Nothing tests how far the two crystals would react in time, or whether this interface could be grown. Other faces, endings or oxygen contents can give very different values."], "caution": "Some of these results are doubtful; see the notes after them.", "substrate": {"formula": "InGaAs2", "space_group": "P-4m2", "lattice_lengths_A": [4.129, 4.129, 5.929], "face": "(001)", "cells_in_the_ending": 2, "outer_planes_before_relaxing": "Ga, As₂ at 1.4 Å, In₂ at 3.0 Å", "on_the_relaxed_bare_face": "each element's outermost atom lies at a depth of 0.0 Å for Ga, 0.0 Å for As and 1.7 Å for In", "hse06_gap_eV": 0.56, "r2scan_rvv10_gap_without_spin_orbit_coupling_eV": 0.33, "spin_orbit_coupling_included": true, "bare_ionisation_energy_eV": 4.89, "bare_electron_affinity_eV": 4.33}, "film": {"formula": "MgO", "space_group": "Fm-3m", "lattice_lengths_A": [4.185, 4.185, 4.185], "face": "(100)", "cells_in_the_ending": 1, "outer_planes_before_relaxing": "MgO, MgO at 2.1 Å", "on_the_relaxed_bare_face": "each element's outermost atom lies at a depth of 0.0 Å for O and 0.0 Å for Mg", "note": "The lattice lengths are the unstrained crystal's, and the bare levels the strained film's.", "hse06_gap_eV": 6.69, "r2scan_rvv10_gap_without_spin_orbit_coupling_eV": 5.78, "spin_orbit_coupling_included": false, "bare_ionisation_energy_eV": 6.24, "bare_electron_affinity_eV": -0.45}, "fit": "4 cells of MgO(100) on 2 of InGaAs₂(001), with [01-1] along [110], in 34.1 Å² and 104 atoms; the film is strained by −1.3% and −1.3% in the plane and +1.0% along its normal", "values": {"valence_offset_eV": -3.21, "conduction_offset_eV": 2.93, "work_of_separation_J_per_m2": 0.67, "shortest_distance_across_A": 2.02, "interface_dipole_eV": -1.85, "alignment": "straddling (type I), with the lower conduction edge in InGaAs₂ and the higher valence edge in InGaAs₂"}, "standard_errors": {}, "definitions": {"valence_offset_eV": "The film's valence edge less the substrate's.", "conduction_offset_eV": "The film's conduction edge less the substrate's.", "work_of_separation_J_per_m2": "The energy to part the interface into two relaxed slabs, with the film still strained.", "shortest_distance_across_A": "The shortest distance between an atom of the substrate and one of the film.", "interface_dipole_eV": "How far joining raises the film's levels against the substrate's, from where a common vacuum level puts them."}, "search": ["the learned potential PET-MAD, with D3's dispersion, relaxed 32 placings of 2 pairs of endings, and has a work of separation of 0.76 J/m² for this one", "InGaAs₂(001) is made neutral by a partly filled outer plane, and ends, before relaxing and in 2 cells of its face, in Ga, As₂ at 1.4 Å, In₂ at 3.0 Å", "MgO ends, before relaxing and in one cell of its face, in MgO, MgO at 2.1 Å", "InGaAs₂'s indices are on its ordered cell's axes, and its (001) is the (100) face of its parent zincblende"], "other_endings": ["in the same DFT with InGaAs₂ ending in In, As₂ at 1.6 Å, Ga₂ at 3.0 Å, which ranks 0.08 J/m² behind: valence offset −2.97 eV, conduction offset +3.17 eV, dipole −1.24 eV and work of separation 0.64 J/m², with a bare ionisation energy of 4.52 eV for InGaAs₂ and O–In nearest across (its joined cell's furthest atom, of In, moved 0.98 Å)"], "bonding": "shortest distance across 2.02 Å (O–Ga, the film's atom first); contacts within 1.17 times their covalent radii and 0.7 Å of both atoms' shortest: O–Ga 2.9 per nm² at 2.02 Å, Mg–As 5.9 per nm² at 2.86 Å", "structure": {"cell_A": [[4.129, 4.129, 0.0], [-4.129, 4.129, 0.0], [0.0, 0.0, 56.0]], "symbols": "Ga As As In In As As Ga Ga As As In In As As Ga Ga As As In In As As Ga Ga As As In In As As Ga Mg O Mg O Mg O Mg O Mg O Mg O Mg O Mg O Mg O Mg O Mg O Mg O Mg O Mg O Mg O Mg O Mg O Mg O Mg O Mg O Mg O Mg O Mg O Mg O Mg O Mg O Mg O Mg O Mg O Mg O Mg O Mg O Mg O Mg O Mg O Mg O", "substrate_atoms": 32, "positions_from_the_learned_potential_A": [[-2.06, 6.19, 7.52], [2.06, 4.36, 7.55], [-2.07, 3.89, 7.55], [-0.0, 8.25, 9.24], [-0.0, 4.12, 9.24], [0.0, 6.19, 10.86], [-0.0, 2.06, 10.86], [2.06, 2.06, 12.21], [-2.06, 2.06, 12.21], [2.06, 4.13, 13.58], [-2.06, 4.13, 13.58], [0.0, 0.0, 15.18], [0.0, 4.13, 15.18], [0.0, 6.19, 16.78], [0.0, 2.06, 16.78], [2.06, 2.06, 18.14], [-2.06, 2.06, 18.14], [2.06, 4.13, 19.5], [-2.06, 4.13, 19.5], [0.0, 0.0, 21.11], [0.0, 4.13, 21.11], [0.0, 6.19, 22.71], [0.0, 2.06, 22.71], [2.06, 2.06, 24.07], [-2.06, 2.06, 24.07], [2.07, 4.13, 25.43], [-2.06, 4.12, 25.43], [-4.12, 4.13, 27.02], [0.01, 4.13, 27.02], [-0.22, 6.19, 28.67], [0.24, 2.06, 28.67], [-2.05, 2.06, 29.21], [-2.05, 4.12, 48.47], [0.02, 4.12, 48.48], [0.02, 4.12, 46.36], [-2.05, 4.12, 46.34], [2.08, 4.12, 44.25], [0.02, 4.12, 44.24], [0.02, 4.13, 42.14], [0.02, 6.19, 42.14], [-2.04, 4.13, 40.03], [0.02, 4.13, 40.03], [0.02, 4.13, 37.91], [0.02, 2.06, 37.91], [-2.05, 4.13, 35.8], [0.02, 4.13, 35.82], [0.02, 4.12, 33.67], [-2.05, 4.1, 33.7], [-2.05, 4.17, 31.6], [0.02, 4.12, 31.62], [0.02, 6.19, 48.47], [-2.05, 2.06, 48.48], [-2.05, 2.06, 46.36], [0.02, 6.19, 46.34], [0.02, 2.06, 44.25], [-2.05, 2.06, 44.24], [-2.04, 2.06, 42.14], [-2.04, 4.13, 42.14], [0.02, 6.19, 40.03], [-2.04, 2.06, 40.03], [-2.04, 2.06, 37.91], [2.08, 4.13, 37.91], [0.02, 6.19, 35.79], [-2.05, 2.06, 35.83], [-2.05, 2.06, 33.74], [0.04, 6.19, 33.7], [-0.04, 6.19, 31.47], [-2.05, 2.06, 31.27], [0.02, 2.06, 48.47], [-2.05, 6.19, 48.48], [-2.05, 6.19, 46.36], [0.02, 2.06, 46.34], [0.02, 6.19, 44.25], [-2.05, 6.19, 44.24], [-2.04, 6.19, 42.14], [2.08, 4.13, 42.14], [0.02, 2.06, 40.03], [-2.04, 6.19, 40.03], [-2.04, 6.19, 37.91], [-2.04, 4.13, 37.91], [0.02, 2.06, 35.79], [-2.05, 6.19, 35.81], [-2.05, 6.19, 33.69], [-0.01, 2.06, 33.7], [0.07, 2.06, 31.46], [-2.05, 6.19, 31.67], [2.08, 4.12, 48.47], [-4.11, 4.12, 48.48], [-4.11, 4.12, 46.36], [2.08, 4.12, 46.34], [-2.05, 4.12, 44.25], [-4.11, 4.12, 44.24], [-4.11, 4.13, 42.14], [0.02, 2.06, 42.14], [2.08, 4.13, 40.03], [-4.11, 4.13, 40.03], [-4.11, 4.13, 37.91], [0.02, 6.19, 37.91], [2.08, 4.12, 35.8], [-4.11, 4.12, 35.82], [-4.11, 4.12, 33.67], [2.08, 4.15, 33.7], [2.08, 4.07, 31.6], [-4.11, 4.12, 31.62]], "relaxed_positions_A": [[-2.06, 6.19, 7.52], [2.06, 4.36, 7.55], [-2.07, 3.89, 7.55], [-0.0, 8.25, 9.24], [-0.0, 4.12, 9.24], [0.0, 6.19, 10.86], [-0.0, 2.06, 10.86], [2.06, 2.06, 12.21], [-2.06, 2.06, 12.21], [2.06, 4.13, 13.58], [-2.06, 4.13, 13.58], [0.0, 0.0, 15.18], [0.0, 4.13, 15.18], [0.0, 6.19, 16.78], [0.0, 2.06, 16.78], [2.06, 2.06, 18.14], [-2.06, 2.06, 18.14], [2.06, 4.13, 19.5], [-2.06, 4.13, 19.5], [0.0, 0.0, 21.11], [0.0, 4.13, 21.11], [0.0, 6.19, 22.71], [0.0, 2.06, 22.71], [2.06, 2.06, 24.07], [-2.06, 2.06, 24.07], [2.07, 4.13, 25.42], [-2.06, 4.13, 25.42], [-4.13, 4.13, 27.02], [0.0, 4.13, 27.02], [-0.21, 6.19, 28.66], [0.22, 2.06, 28.66], [-2.06, 2.06, 29.25], [-2.05, 4.12, 48.53], [0.01, 4.12, 48.54], [0.01, 4.12, 46.42], [-2.05, 4.12, 46.4], [2.08, 4.12, 44.31], [0.01, 4.12, 44.3], [0.01, 4.12, 42.2], [0.01, 6.19, 42.2], [-2.05, 4.12, 40.09], [0.01, 4.12, 40.09], [0.01, 4.12, 37.97], [0.01, 2.06, 37.97], [-2.05, 4.13, 35.86], [0.01, 4.13, 35.85], [0.01, 4.13, 33.71], [-2.05, 4.1, 33.73], [-2.05, 4.18, 31.63], [0.01, 4.13, 31.64], [0.01, 6.19, 48.53], [-2.05, 2.06, 48.54], [-2.05, 2.06, 46.42], [0.01, 6.19, 46.4], [0.01, 2.06, 44.31], [-2.05, 2.06, 44.3], [-2.05, 2.06, 42.2], [-2.05, 4.12, 42.2], [0.01, 6.19, 40.09], [-2.05, 2.06, 40.09], [-2.05, 2.06, 37.97], [2.08, 4.12, 37.97], [0.01, 6.19, 35.85], [-2.05, 2.06, 35.87], [-2.05, 2.06, 33.8], [0.04, 6.19, 33.73], [-0.05, 6.19, 31.52], [-2.05, 2.06, 31.27], [0.01, 2.06, 48.53], [-2.05, 6.19, 48.54], [-2.05, 6.19, 46.42], [0.01, 2.06, 46.4], [0.01, 6.19, 44.31], [-2.05, 6.19, 44.3], [-2.05, 6.19, 42.2], [2.08, 4.12, 42.2], [0.01, 2.06, 40.09], [-2.05, 6.19, 40.09], [-2.05, 6.19, 37.97], [-2.05, 4.12, 37.97], [0.01, 2.06, 35.85], [-2.05, 6.19, 35.84], [-2.05, 6.19, 33.73], [-0.01, 2.06, 33.73], [0.07, 2.06, 31.52], [-2.05, 6.19, 31.7], [2.08, 4.12, 48.53], [-4.12, 4.12, 48.54], [-4.12, 4.12, 46.42], [2.08, 4.12, 46.4], [-2.05, 4.12, 44.31], [-4.12, 4.12, 44.3], [-4.12, 4.12, 42.2], [0.01, 2.06, 42.2], [2.08, 4.12, 40.09], [-4.12, 4.12, 40.09], [-4.12, 4.12, 37.97], [0.01, 6.19, 37.97], [2.08, 4.12, 35.86], [-4.12, 4.13, 35.85], [-4.12, 4.13, 33.71], [2.08, 4.15, 33.73], [2.08, 4.07, 31.63], [-4.12, 4.13, 31.64]], "largest_force_eV_per_A": 0.014}, "notes_on_the_results": {"known_limit": "Our DFT code often warns that a k-mesh, which is shifted off Γ, lacks the crystal's symmetry. For 107 bulk crystals with that warning, the HSE06 gaps were within 0.1 eV of VASP's. Its effect on the slabs is untested. ", "warnings": ["InGaAs₂'s bare levels, and so the dipole, are those of its partly filled plane, and may be far from a real surface's. So may the line-up, where the crystals hardly bond.", "Alone, the slab of InGaAs₂ has rearranged, moving an atom of Ga by 1.2 Å, much as in the joined cell. Its bare levels are that slab's, and the work is measured against it."]}, "run_times": ["structure search with the learned potential PET-MAD and D3 (104 atoms): 112 s on 16 vCPUs (Intel Xeon).", "r²SCAN+rVV10 potentials and edges of a bulk crystal in our DFT code, 2 runs (2 to 4 atoms): 6 s each on 16 vCPUs (AMD EPYC, Intel Xeon).", "HSE06 band edges of a bulk crystal in our DFT code, 2 runs (2 to 4 atoms): 4 to 7 s each on 16 vCPUs (AMD EPYC).", "r²SCAN+rVV10 relaxation of a slab in our DFT code, 5 runs (32 to 104 atoms): 46 to 922 s each on 16 vCPUs (AMD EPYC, Intel Xeon).", "r²SCAN+rVV10 single point of a slab in our DFT code, 5 runs (32 to 104 atoms): 16 to 162 s each on 16 vCPUs (AMD EPYC, Intel Xeon)."]}